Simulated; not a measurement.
{"formula": "TlLu(CO3)2", "space_group": "C2/c", "property": "band gap", "method": {"name": "HSE06, without phonons or spin–orbit coupling, but for the values that name the coupling", "program": "dft", "known_error": "In our tests on 56 compounds of Tl, Pb or Bi, HSE06 without spin–orbit coupling missed the measured gap by 0.5 eV on average, and was usually too wide."}, "notes": ["HSE06's band edges were sought on its k-mesh, at points where the ground state's bands lie at or near their edges, and where its own levels pointed to a narrower gap. So a place that symmetry doesn't fix is usually taken from those bands, and is only rough.", "The change that spin–orbit coupling makes to the gap is from HSE06 made self-consistent with it.", "In our tests on 16 gaps under 4 eV, HSE06 with the coupling was 0.2 eV narrower than measured on average, and it can be 1 eV narrower in an ionic crystal.", "Coordinates of k are in the reciprocal axes of the conventional cell."], "values": {"band_gap_eV": 5.78, "gap_type": "indirect", "valence_top_at": "near k = (0.33, 0.33, 0.17)", "conduction_bottom_at": "near k = (0.07, 1, −0.35)", "least_direct_gap_eV": 5.99, "least_direct_gap_at": "near k = (0.58, 0.44, −0.17)", "band_gap_with_spin_orbit_eV": 5.49, "least_direct_gap_with_spin_orbit_eV": 5.68}, "structure": {"cell": {"a": 8.698, "b": 9.857, "c": 6.881, "beta": 108.09}, "sites": [["Tl", "4e", 0, 0.1018, 0.25], ["Lu", "4e", 0, 0.6622, 0.25], ["C", "8f", 0.2081, 0.3874, 0.2247], ["O", "8f", 0.094, 0.3302, 0.0827], ["O", "8f", 0.1594, 0.1769, 0.6918], ["O", "8f", 0.1907, 0.4925, 0.7845]], "relaxed_in": "r²SCAN", "starting_structure": "a guess, made by putting other elements into another crystal's structure, and relaxing or resizing it with learned potentials"}, "ground_state": {"method": "r²SCAN", "program": "dft", "energy_above_hull_meV_per_atom": 0, "band_gap_eV": 4.76, "band_gap_with_spin_orbit_eV": 4.45, "magnetic_order": "none"}, "run_times": {"this_property": ["HSE06 single point with band energies, 2 runs (20 atoms): 22 s (18 k-points, bands at 7 k-points) and 32 s (12 k-points, bands at 4 k-points) on 16 vCPUs (Intel Xeon).", "HSE06+SOC single point with band energies (20 atoms, 12 k-points, bands at 4 k-points): 1.9 min on 16 vCPUs (Intel Xeon).", "Together these used 45 vCPU-minutes."]}}